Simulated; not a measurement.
{"material": "P6₃mc CuI(10-10) on P-3m1 La₂O₂Se(0001)", "family": "junctions of semiconductors and insulators", "design": {"substrate": "La2O2Se", "film": "CuI P6_3mc", "fit": 1}, "method": "One abrupt interface between two stoichiometric slabs in vacuum, at 0 K, with the film strained to the substrate. Indices are on the axes of each space group's standard setting. Each crystal was relaxed beforehand in r²SCAN+rVV10 in VASP. The learned potential PET-MAD ranked its faces and endings, and with D3 chose the arrangement, and but for magnetic metals and some other magnets set the film's thinning and inner displacements and each slab's far face, which DFT holds as they are. r²SCAN+rVV10 in our DFT code (PAW, 480 eV, dipole correction) relaxed up to 6 Å on each side of the interface, and the same atoms of each slab alone, for up to three pairs of endings. The values are those of the pair with the highest work of separation less the cost of its two cuts, which is the potential's less what the bare slabs gain in DFT. Band edges are those of the unstrained bulk crystals in HSE06, plus any spin–orbit shift from r²SCAN in VASP, lined up by the atoms' potentials in each slab's middle, and followed to the interface along any field there.", "check_against_measurements": {"summary": "The valence offsets were compared with published measurements on 103 pairs, whatever face was measured, and the conduction offsets on 40, many of them derived from measured gaps. They were 0.91 and 0.93 eV off (root mean square). Half of the valence offsets were within 0.38 eV, but 19 missed by over 1 eV, and the worst by 3.9 eV. Sorted afterwards, those with a face that is said to be made neutral by a partly filled plane, or with a warning of a field, did no better than predicting no change, and those with a gap of over 6 eV were about 1.2 eV off. The work and the dipole are unchecked. About a fifth of the library was added after this comparison: most of its magnets, ordered alloys and semimetals, every crystal of over 24 atoms, and those with Pr, Nd or a noble gas.", "properties": {"valence offset": {"bar": "missed, with a mean error in a change of 0.92 eV, against a bar of 0.35 and 1.76 for predicting no change", "least_change_taken_as_resolved": "0.95 eV"}, "conduction offset": {"bar": "missed, with a mean error in a change of 0.70 eV, against a bar of 0.35 and 1.42 for predicting no change", "least_change_taken_as_resolved": "0.95 eV"}}}, "warnings": ["Nothing tests how far the two crystals would react in time, or whether this interface could be grown. Other faces, endings or oxygen contents can give very different values."], "caution": "Some of these results are doubtful; see the notes after them.", "substrate": {"formula": "La2O2Se", "space_group": "P-3m1", "lattice_lengths_A": [4.074, 4.074, 7.153], "face": "(0001)", "cells_in_the_ending": 1, "outer_planes_before_relaxing": "O, La at 0.6 Å, Se at 2.7 Å", "on_the_relaxed_bare_face": "each element's outermost atom lies at a depth of 0.0 Å for O, 0.6 Å for La and 2.6 Å for Se", "hse06_gap_eV": 3.26, "r2scan_rvv10_gap_without_spin_orbit_coupling_eV": 2.71, "spin_orbit_coupling_included": true, "bare_ionisation_energy_eV": 4.81, "bare_electron_affinity_eV": 1.55}, "film": {"formula": "CuI", "space_group": "P6_3mc", "lattice_lengths_A": [4.216, 4.216, 6.964], "face": "(10-10)", "cells_in_the_ending": 1, "outer_planes_before_relaxing": "CuI, CuI at 1.2 Å", "on_the_relaxed_bare_face": "each element's outermost atom lies at a depth of 0.0 Å for I and 1.4 Å for Cu", "note": "The lattice lengths are the unstrained crystal's, and the bare levels the strained film's.", "hse06_gap_eV": 2.59, "r2scan_rvv10_gap_without_spin_orbit_coupling_eV": 1.72, "spin_orbit_coupling_included": true, "bare_ionisation_energy_eV": 5.49, "bare_electron_affinity_eV": 2.9}, "fit": "1 cell of CuI(10-10) on 2 of La₂O₂Se(0001), with [1-210] along [11-20], in 28.7 Å² and 50 atoms; the film is strained by +1.3% and −3.4% in the plane and +1.4% along its normal", "values": {"valence_offset_eV": 0.55, "conduction_offset_eV": -0.11, "work_of_separation_J_per_m2": 0.75, "shortest_distance_across_A": 1.93, "interface_dipole_eV": 1.24, "alignment": "between types I and II, as the two conduction edges are nearly level"}, "standard_errors": {}, "definitions": {"valence_offset_eV": "The film's valence edge less the substrate's.", "conduction_offset_eV": "The film's conduction edge less the substrate's.", "work_of_separation_J_per_m2": "The energy to part the interface into two relaxed slabs, with the film still strained.", "shortest_distance_across_A": "The shortest distance between an atom of the substrate and one of the film.", "interface_dipole_eV": "How far joining raises the film's levels against the substrate's, from where a common vacuum level puts them."}, "search": ["the learned potential PET-MAD, with D3's dispersion, relaxed 32 placings, and has a work of separation of 0.75 J/m² for this one", "La₂O₂Se ends, before relaxing and in one cell of its face, in O, La at 0.6 Å, Se at 2.7 Å", "CuI ends, before relaxing and in one cell of its face, in CuI, CuI at 1.2 Å"], "other_endings": [], "bonding": "shortest distance across 1.93 Å (Cu–O, the film's atom first); contacts within 1.17 times their covalent radii and 0.7 Å of both atoms' shortest: Cu–O 3.5 per nm² at 1.93 Å, I–La 10.4 per nm² at 3.56–3.90 Å", "structure": {"cell_A": [[4.074, 0.0, 0.0], [0.0, 7.056, 0.0], [0.0, 0.0, 51.2]], "symbols": "O La Se La O O La Se La O O La Se La O O La Se La O O La Se La O O La Se La O Cu I Cu I Cu I Cu I Cu I Cu I Cu I Cu I Cu I Cu I", "substrate_atoms": 30, "positions_from_the_learned_potential_A": [[4.07, 2.35, 6.58], [2.03, 1.18, 7.12], [4.07, 0.0, 9.2], [-0.0, 2.35, 11.28], [2.04, 1.18, 11.91], [-0.0, 2.35, 13.68], [2.04, 1.18, 14.31], [0.0, 0.0, 16.37], [-0.0, 2.35, 18.43], [2.04, 1.18, 19.06], [-0.0, 2.35, 20.83], [2.03, 1.18, 21.46], [4.07, 7.03, 23.51], [4.07, 2.3, 25.58], [2.04, 1.18, 25.94], [2.04, 5.88, 6.58], [4.07, 4.7, 7.12], [2.04, 3.53, 9.2], [2.04, 5.88, 11.28], [4.07, 4.7, 11.91], [2.04, 5.88, 13.68], [4.07, 4.7, 14.31], [2.04, 3.53, 16.37], [2.04, 5.88, 18.43], [4.07, 4.7, 19.06], [2.04, 5.88, 20.83], [4.07, 4.7, 21.46], [2.03, 3.57, 23.53], [2.04, 5.95, 25.59], [4.06, 4.7, 26.2], [2.05, 1.76, 43.35], [2.04, 3.9, 44.62], [0.0, 4.55, 43.22], [0.01, 0.24, 43.2], [0.01, 1.36, 40.9], [0.01, 3.95, 40.73], [2.04, 4.93, 39.48], [2.05, 0.47, 39.47], [2.05, 1.4, 37.05], [2.05, 3.99, 37.07], [0.01, 4.93, 35.78], [0.01, 0.47, 35.77], [0.01, 1.4, 33.35], [0.01, 3.99, 33.37], [2.05, 4.91, 32.06], [2.05, 0.44, 32.12], [2.05, 1.43, 29.76], [2.05, 3.99, 29.59], [0.03, 4.75, 28.11], [0.01, 0.41, 28.55]], "relaxed_positions_A": [[4.07, 2.35, 6.58], [2.03, 1.18, 7.12], [4.07, 0.0, 9.2], [0.0, 2.35, 11.28], [2.04, 1.18, 11.91], [0.0, 2.35, 13.68], [2.04, 1.18, 14.31], [0.0, 0.0, 16.37], [0.0, 2.35, 18.43], [2.04, 1.18, 19.06], [0.0, 2.35, 20.83], [2.04, 1.18, 21.46], [4.07, 7.03, 23.52], [4.07, 2.31, 25.56], [2.04, 1.19, 25.92], [2.04, 5.88, 6.58], [4.07, 4.7, 7.12], [2.04, 3.53, 9.2], [2.04, 5.88, 11.28], [4.07, 4.7, 11.91], [2.04, 5.88, 13.68], [4.07, 4.7, 14.31], [2.04, 3.53, 16.37], [2.04, 5.88, 18.43], [4.07, 4.7, 19.06], [2.04, 5.88, 20.83], [4.07, 4.7, 21.46], [2.04, 3.57, 23.53], [2.04, 5.94, 25.59], [4.07, 4.69, 26.21], [2.05, 1.75, 43.35], [2.04, 3.9, 44.61], [0.0, 4.55, 43.21], [0.01, 0.23, 43.19], [0.01, 1.35, 40.89], [0.0, 3.94, 40.72], [2.04, 4.93, 39.48], [2.05, 0.46, 39.46], [2.04, 1.4, 37.05], [2.04, 3.99, 37.07], [0.01, 4.93, 35.78], [0.01, 0.46, 35.76], [0.01, 1.4, 33.34], [0.01, 3.99, 33.36], [2.04, 4.9, 32.04], [2.04, 0.43, 32.13], [2.04, 1.41, 29.75], [2.05, 3.97, 29.59], [0.02, 4.75, 28.14], [0.01, 0.39, 28.55]], "largest_force_eV_per_A": 0.075}, "notes_on_the_results": {"warnings": ["Alone, the slab of CuI has rearranged, moving an atom of Cu by 1.4 Å. Its bare levels are that slab's, and the work is measured against it."]}, "run_times": ["structure search with the learned potential PET-MAD and D3 (50 atoms): 96 s on 16 vCPUs (AMD EPYC).", "r²SCAN+rVV10 potentials and edges of a bulk crystal in our DFT code, 2 runs (4 to 5 atoms): 5 to 6 s each on 16 vCPUs (AMD EPYC).", "HSE06 band edges of a bulk crystal in our DFT code, 2 runs (4 to 5 atoms): 7 to 8 s each on 16 vCPUs (AMD EPYC).", "r²SCAN+rVV10 relaxation of a slab in our DFT code, 3 runs (20 to 50 atoms): 11 to 53 s each on 16 vCPUs (AMD EPYC, Intel Xeon).", "r²SCAN+rVV10 single point of a slab in our DFT code, 3 runs (20 to 50 atoms): 32 to 161 s each on 16 vCPUs (Intel Xeon)."]}